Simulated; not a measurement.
{"series": "Pairs of Si on a site of Zn with a defect on a site of Zn in wurtzite ZnO, at the charge +2", "what_changes": "the partner", "about": "These values are gathered from the members' own records, and the series may have further members that aren't given here. A pair of members is compared in the methods that have both. The methods disagree on it if two put it in opposite orders, each by more than any stated margin, and it's otherwise too close to tell if one is within that margin. Signs are counted likewise. A percentage is null where the mean size is within the margin. Agreement between methods doesn't show that they're right.", "quantities": [{"quantity": "the relaxation volume with the Fermi level tied to the conduction band's edge, in Å³", "methods_and_checks": ["Plane-wave PAW DFT, from supercells' stresses, with each method on its own lattice. Against measurements, and as a share of their mean size, HSE06 missed the volumes of 12 dopants in Si, Ge, GaAs and diamond by 20% on average, the pressure shifts of 16 levels in Si, Ge, GaAs and InP by 19%, and the traceless dipoles of 6 defects in Si and diamond by 26%, with every clear sign right. Most of those levels' shifts are largely the band's own. No other host was checked, and so no oxide or nitride."], "members": [{"member": "Ag on a site of Zn", "HSE06": 12.2, "DD-r²SCAN": 11.4, "r²SCAN": 10.9}, {"member": "Cu on a site of Zn", "HSE06": 6.7, "DD-r²SCAN": 6.1, "r²SCAN": 5.4, "HSEsol": 6.0}, {"member": "Sn on a site of Zn", "HSE06": 15.9, "DD-r²SCAN": 15.0, "r²SCAN": 14.7}, {"member": "a vacancy of Zn", "HSE06": 9.5, "DD-r²SCAN": 8.9, "HSEsol": 7.6}], "agreement": {"margin": 0.7, "all methods": {"on_each_member's_sign": {"agree": 4, "disagree": 0}, "on_each_pair's_order": {"agree": 6, "disagree": 0}}, "DD-r²SCAN against HSE06": {"on_each_member's_sign": {"agree": 4, "disagree": 0}, "on_each_pair's_order": {"agree": 6, "disagree": 0}, "mean_difference": -0.725, "mean_absolute_difference_as_percent_of_the_mean_size": 6.5, "mean_absolute_difference_in_changes_between_members_as_percent_of_their_mean_size": 3.6}, "r²SCAN against HSE06": {"on_each_member's_sign": {"agree": 3, "disagree": 0}, "on_each_pair's_order": {"agree": 3, "disagree": 0}, "mean_difference": -1.27, "mean_absolute_difference_as_percent_of_the_mean_size": 10.9, "mean_absolute_difference_in_changes_between_members_as_percent_of_their_mean_size": 1.1}, "HSEsol against HSE06": {"on_each_member's_sign": {"agree": 2, "disagree": 0}, "on_each_pair's_order": {"agree": 1, "disagree": 0}, "mean_difference": -1.3, "mean_absolute_difference_as_percent_of_the_mean_size": 16.0, "mean_absolute_difference_in_changes_between_members_as_percent_of_their_mean_size": 42.9}}}]}